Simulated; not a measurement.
{"formula": "SrLaPd2Sb2", "space_group": "P-3m1", "property": "plasma frequency and Fermi velocity", "method": {"name": "r²SCAN+rVV10", "program": "The DFT code and BoltzTraP2 26.3.1", "known_error": "In our tests on 28 metals, its plasma frequencies missed the measured ones by 13% in the median and were mostly too high, most of all in the magnets Fe and FeSn, at 1.7 and 2.6 times the measured."}, "notes": ["BoltzTraP2 interpolated the bands from 429 irreducible k-points. The sums over the Fermi surface are at 300 K, without spin–orbit coupling. The plasma frequency is Drude's, unscreened. All electrons are taken to have one mean free path λ, which isn't calculated. Correlations that make electrons heavier are left out."], "structure": {"cell": {"a": 4.56, "c": 8.695}, "sites": [["Sr", "1a", 0, 0, 0], ["La", "1b", 0, 0, 0.5], ["Pd", "2d", "1/3", "2/3", 0.2598], ["Sb", "2d", "1/3", "2/3", 0.7424]], "relaxed_in": "r²SCAN+rVV10", "starting_structure": "a guess, made by putting other elements into another crystal's structure, and relaxing or resizing it with learned potentials"}, "values": {"plasma_frequency_eV": 3.41, "rms_fermi_velocity_1e5_m_per_s": 6.67, "resistivity_times_mean_free_path_1e-16_ohm_m2": 29.3, "lowest_plasma_frequency_eV": 0.54, "highest_plasma_frequency_eV": 4.15, "resistivity_times_mean_free_path_along_best_axis_1e-16_ohm_m2": 19.7, "resistivity_times_mean_free_path_along_worst_axis_1e-16_ohm_m2": null}, "ground_state": {"method": "r²SCAN+rVV10", "program": "dft", "energy_above_hull_meV_per_atom": 0, "magnetic_order": "none"}, "notes_on_the_results": {"notes": ["The plasma frequency is 4.15 eV in the ab plane and 0.54 along c, with a root mean square of 3.41. On their own k-mesh, these sums have 0.26 states per eV and atom at the Fermi level.", "The resistivity times λ is 19.7 × 10⁻¹⁶ Ω m² in the ab plane and 1400 along c, with a harmonic mean of 29.3. A product of over 999 isn't given as a value, since it is only rough, and the k-mesh's noise can make it far too low."]}, "run_times": {"this_property": ["r²SCAN+rVV10 single point with band energies (6 atoms, 375 k-points, bands at 69 k-points): 16 s on 4 vCPUs (AMD EPYC).", "r²SCAN+rVV10 single point with band energies, 4 runs (6 atoms, 375 k-points): from 10 s (bands at 320 k-points) to 12 s (bands at 192 k-points) on 16 vCPUs (AMD EPYC), summing to 43 s.", "BoltzTraP2, band interpolation and Boltzmann transport, 3 runs (6 atoms, 4 bands): from 5 s (69 irreducible k-points) to 6 s (429 irreducible k-points) on 4 vCPUs (AMD EPYC), summing to 17 s.", "Together these used 14 vCPU-minutes."]}}